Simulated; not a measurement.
{"title": "Ordered monolayers of R–OH (R = octadecyl) on bare Co(0001)", "method": "Plane-wave PAW DFT in VASP 6.6.1, at 0 K with no vibrations. rev-vdW-DF2 relaxed the structures, and r²SCAN+rVV10, optB88-vdW and BEEF-vdW are single points on those. The three vdW-DFs use VASP's recommended PAW datasets at 500 eV, and r²SCAN+rVV10 harder ones at 600 eV. The single points have real-space projectors, a dipole correction and on a metal a finer mesh of k-points than the relaxations. Smearing is Gaussian, of 0.15 eV on a metal and otherwise 0.03, and energies are extrapolated to none. At each density, rigid molecules with extended chains were packed from random starts, the learned potential PET-MAD-S with D3 relaxed and varied the best of those, and DFT relaxed the lowest few. The free molecule is the lowest of up to four conformers, with its chain extended. The face is a ferromagnet, with collinear spins.", "known_errors": "This kind of calculation missed our marks against measured monolayers, each of which was compared at its measured density, or else at the one with the lowest energy per molecule. For 33 layers the change of work function was off by 0.5 to 0.6 eV (69 to 87%, by the functional), mostly too negative, which is about as poor as guessing one value. Only 8 of those were measured from a clean face, and there rev-vdW-DF2 was off by 0.4 eV (56%). The tilts of 22 were off by 23° (109%), mostly too large. The thicknesses of 13 were off by 18%, and the densities of 18 by 19%, both mostly too small. The energies are unchecked. A second, harder search of 55 random layers found a packing over 0.1 eV lower for 3 of them, by up to 0.3 eV (16%). It moved their changes of work function, which depend strongly on the packing, by about 0.14 eV (12%) on average, and by up to 1.6 eV. Finer k-points moved 16 layers' energies by at most 0.02 eV (0.3% on average). The layer is a perfect crystal with at most three molecules in its cell, on a flat face. So small a cell can space the heads unevenly, which overstates a layer's crowding. A real layer has disordered chains, domains and pinholes, and may rebuild the face, as thiolates do on Cu, Ag and Au by binding adatoms. The search started from the stated form of the head, with acidic protons free to move, so another form may be lower. No barrier to forming the layer, or to its falling apart, was calculated. The energies leave out the entropy that a gas loses on binding, and any solvent, so they don't by themselves say which density forms. ", "face": {"name": "bare Co(0001)", "made": "The slab was cut from the bulk crystal, with 4 atomic layers. The lowest 2 are held at the bulk's places. It keeps the lattice constants of r²SCAN+rVV10, and was relaxed again in each layer's own cell."}, "molecule": {"formula": "C₁₈H₃₈O", "smiles": "OCCCCCCCCCCCCCCCCCC", "R": "octadecyl"}, "equation": "R–OH → RO* + ½ H₂", "notation": "* marks what is on the face, and a negative energy is downhill from the clean face and the gas. A tilt is from the face's normal, and the thickness runs from the clean face's highest atom to each molecule's highest, both other than H, and is averaged over the cell's molecules. The change of work function is that of the vacuum level over the face, against that under the slab. The change of moment is the whole cell's spin less the clean slab's, and is uncertain by about 0.2 μB, a third of a thiolate's.", "layers": [{"molecules_per_nm²": 5.44, "area_per_molecule_Å²": 18.4, "molecules_in_the_cell": 2, "k_points": "5×10, and 4×7 in r²SCAN+rVV10", "energy_of_the_equation_per_molecule_eV": {"rev-vdW-DF2": -2.1, "r²SCAN+rVV10": -2.21, "optB88-vdW": -2.77, "BEEF-vdW": -1.4}, "energy_per_area_in_rev-vdW-DF2_eV_per_nm²": -11.4, "change_of_work_function_eV": {"rev-vdW-DF2": -2.05, "r²SCAN+rVV10": -2.13, "optB88-vdW": -1.99, "BEEF-vdW": -1.86}, "change_of_moment_per_molecule_μB": {"rev-vdW-DF2": 0.0, "r²SCAN+rVV10": 0.3, "optB88-vdW": -0.1, "BEEF-vdW": 0.0}, "work_function_of_the_clean_slab_eV": {"rev-vdW-DF2": 5.23, "r²SCAN+rVV10": 5.12, "optB88-vdW": 5.24, "BEEF-vdW": 5.14}, "tilt_of_each_tail_degrees": [22, 20], "thickness_Å": 23.0, "gauche_bonds_within_the_cell's_tails": 0, "each_molecule's_bonds_to_the_face_Å": ["O–Co 2.00, O–Co 2.00, O–Co 2.11", "O–Co 1.99, O–Co 2.00, O–Co 2.00"], "packings_relaxed_with_the_potential": 80, "DFT's_other_packings_above_it_eV_per_molecule": [0.13, 0.14]}, {"molecules_per_nm²": 4.76, "area_per_molecule_Å²": 21.0, "molecules_in_the_cell": 1, "k_points": "8×10, and 6×7 in r²SCAN+rVV10", "energy_of_the_equation_per_molecule_eV": {"rev-vdW-DF2": -2.25, "r²SCAN+rVV10": -2.46, "optB88-vdW": -2.91, "BEEF-vdW": -1.54}, "energy_per_area_in_rev-vdW-DF2_eV_per_nm²": -10.7, "change_of_work_function_eV": {"rev-vdW-DF2": -2.1, "r²SCAN+rVV10": -2.11, "optB88-vdW": -2.06, "BEEF-vdW": -1.94}, "change_of_moment_per_molecule_μB": {"rev-vdW-DF2": 0.1, "r²SCAN+rVV10": 0.4, "optB88-vdW": 0.1, "BEEF-vdW": 0.1}, "work_function_of_the_clean_slab_eV": {"rev-vdW-DF2": 5.23, "r²SCAN+rVV10": 5.12, "optB88-vdW": 5.25, "BEEF-vdW": 5.14}, "tilt_of_each_tail_degrees": [35], "thickness_Å": 20.2, "gauche_bonds_within_the_cell's_tails": 0, "each_molecule's_bonds_to_the_face_Å": ["O–Co 1.98, O–Co 1.99, O–Co 2.00"], "packings_relaxed_with_the_potential": 64, "DFT's_other_packings_above_it_eV_per_molecule": [0.1, 0.11]}, {"molecules_per_nm²": 3.81, "area_per_molecule_Å²": 26.3, "molecules_in_the_cell": 1, "k_points": "7×10, and 5×7 in r²SCAN+rVV10", "energy_of_the_equation_per_molecule_eV": {"rev-vdW-DF2": -2.29, "r²SCAN+rVV10": -2.48, "optB88-vdW": -2.91, "BEEF-vdW": -1.76}, "energy_per_area_in_rev-vdW-DF2_eV_per_nm²": -8.7, "change_of_work_function_eV": {"rev-vdW-DF2": -1.86, "r²SCAN+rVV10": -1.89, "optB88-vdW": -1.81, "BEEF-vdW": -1.71}, "change_of_moment_per_molecule_μB": {"rev-vdW-DF2": 0.1, "r²SCAN+rVV10": 0.4, "optB88-vdW": 0.0, "BEEF-vdW": 0.1}, "work_function_of_the_clean_slab_eV": {"rev-vdW-DF2": 5.22, "r²SCAN+rVV10": 5.11, "optB88-vdW": 5.24, "BEEF-vdW": 5.13}, "tilt_of_each_tail_degrees": [47], "thickness_Å": 17.3, "gauche_bonds_within_the_cell's_tails": 0, "each_molecule's_bonds_to_the_face_Å": ["O–Co 1.99, O–Co 1.99, O–Co 2.00"], "packings_relaxed_with_the_potential": 58, "DFT's_other_packings_above_it_eV_per_molecule": [0.05, 0.08]}], "between_the_densities": {"molecules_per_nm²_with_the_lowest_energy_per_molecule": {"rev-vdW-DF2": 3.81, "r²SCAN+rVV10": 3.81, "optB88-vdW": 4.76, "BEEF-vdW": 3.81}, "one_density_is_within_0.05_eV_of_the_lowest_in_every_method": true, "energy_of_each_added_molecule_eV": {"from 3.81 to 4.76 per nm²": {"rev-vdW-DF2": -2.1, "r²SCAN+rVV10": -2.4, "optB88-vdW": -2.9, "BEEF-vdW": -0.6}, "from 4.76 to 5.44 per nm²": {"rev-vdW-DF2": -1.1, "r²SCAN+rVV10": -0.4, "optB88-vdW": -1.8, "BEEF-vdW": -0.4}}, "note": "An added molecule's energy is a small difference between two layers, which magnifies their errors several times."}, "structure_of_one_layer": {"molecules_per_nm²": 4.76, "cell_Å": [[-4.927, 0.0, 0.0], [0.0, -4.267, 0.0], [0.0, 0.0, 48.0]], "atoms_Å": ["Co -3.69 -0.71 1.00 held", "Co -2.46 -1.42 3.00 held", "Co -3.69 -0.71 5.04", "Co -2.46 -1.43 6.99", "Co -1.23 -0.71 1.00 held", "Co 0.00 -1.42 3.00 held", "Co -1.24 -0.71 5.04", "Co 0.00 -1.40 6.93", "Co -2.46 -2.84 1.00 held", "Co -1.23 -3.56 3.00 held", "Co -2.46 -2.85 5.04", "Co -1.19 -3.58 7.03", "Co 0.00 -2.84 1.00 held", "Co -3.69 -3.56 3.00 held", "Co 0.00 -2.86 5.04", "Co -3.74 -3.59 7.03", "O 2.47 -7.11 8.38", "C 2.53 -6.94 9.80", "C 1.19 -6.49 10.36", "C 1.31 -6.06 11.83", "C -0.01 -5.64 12.46", "C 0.15 -5.12 13.89", "C -1.17 -4.73 14.55", "C -0.99 -4.16 15.96", "C -2.31 -3.79 16.64", "C -2.12 -3.21 18.04", "C -3.44 -2.85 18.73", "C -3.25 -2.25 20.12", "C -4.56 -1.89 20.82", "C -4.36 -1.29 22.20", "C -5.66 -0.94 22.92", "C -5.45 -0.33 24.30", "C -6.75 0.02 25.03", "C -6.52 0.60 26.42", "C -7.82 0.96 27.15", "H 3.31 -6.18 10.01", "H 2.85 -7.90 10.25", "H 0.82 -5.64 9.75", "H 0.46 -7.31 10.25", "H 2.03 -5.22 11.90", "H 1.76 -6.88 12.42", "H -0.48 -4.86 11.83", "H -0.71 -6.50 12.46", "H 0.83 -4.24 13.88", "H 0.65 -5.89 14.50", "H -1.69 -3.98 13.92", "H -1.84 -5.61 14.59", "H -0.45 -4.90 16.58", "H -0.34 -3.27 15.92", "H -2.96 -4.69 16.69", "H -2.85 -3.06 16.01", "H -1.48 -2.31 17.98", "H -1.57 -3.93 18.67", "H -4.00 -2.14 18.09", "H -4.07 -3.75 18.80", "H -2.62 -1.34 20.04", "H -2.68 -2.96 20.75", "H -5.13 -1.18 20.19", "H -5.19 -2.80 20.90", "H -3.78 -2.00 22.83", "H -3.73 -0.38 22.12", "H -6.29 -1.84 23.00", "H -6.24 -0.23 22.29", "H -4.86 -1.04 24.92", "H -4.82 0.58 24.21", "H -7.33 0.73 24.42", "H -7.38 -0.89 25.11", "H -5.94 -0.12 27.03", "H -5.88 1.50 26.34", "H -8.41 1.69 26.56", "H -7.63 1.40 28.14", "H -8.45 0.06 27.29"]}, "run_times": ["rev-vdW-DF2 relaxation of a molecule in VASP, with the learned potential PET-MAD-S choosing the steps, 2 runs (57 atoms): 377 to 434 s each on 32 vCPUs (AMD EPYC).", "single points of a molecule in VASP, in rev-vdW-DF2, optB88-vdW, BEEF-vdW (57 atoms): 462 s on 32 vCPUs (AMD EPYC).", "single points of a molecule in VASP, in r²SCAN+rVV10 (57 atoms): 810 s on 32 vCPUs (AMD EPYC).", "rev-vdW-DF2 relaxation of a molecule in VASP, with the learned potential PET-MAD-S choosing the steps (2 atoms): 160 s on 8 vCPUs (AMD EPYC).", "single points of a molecule in VASP, in rev-vdW-DF2, optB88-vdW, BEEF-vdW (2 atoms): 206 s on 8 vCPUs (AMD EPYC).", "single points of a molecule in VASP, in r²SCAN+rVV10 (2 atoms): 183 s on 8 vCPUs (AMD EPYC).", "search over packings with the learned potential PET-MAD-S and D3 (140 atoms): 2,242 s on 32 vCPUs (AMD EPYC).", "rev-vdW-DF2 relaxation in VASP, with the learned potential PET-MAD-S choosing the steps, 9 runs (72 to 140 atoms): 8,881 to 31,171 s each on 32 vCPUs (AMD EPYC).", "rev-vdW-DF2 relaxation in VASP, with the learned potential PET-MAD-S choosing the steps, 7 runs (16 to 28 atoms): 1,246 to 11,670 s each on 16 vCPUs (AMD EPYC, Intel Xeon).", "single points in VASP, in rev-vdW-DF2, optB88-vdW, BEEF-vdW, with spin, 8 runs (16 to 140 atoms): 1,749 to 14,533 s each on 32 vCPUs (AMD EPYC).", "single points in VASP, with no result as it passed its time limit: 39,604 s on 32 vCPUs (Intel Xeon).", "single points in VASP, in r²SCAN+rVV10, with spin (140 atoms): 31,123 s on 60 vCPUs (AMD EPYC).", "single points in VASP, in r²SCAN+rVV10, with spin, 5 runs (16 to 76 atoms): 3,534 to 15,839 s each on 32 vCPUs (AMD EPYC).", "search over packings with the learned potential PET-MAD-S and D3, 2 runs (72 to 76 atoms): 340 to 949 s each on 16 vCPUs (AMD EPYC)."]}